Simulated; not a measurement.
{"property": "wetting of a surface by a metal: the energies of its first pseudomorphic layers", "metal": "Mg", "substrate": "bare TiC(100)", "series": ["Whole layers on bare TiC(100), by the metal", "Whole layers of Mg, by the substrate"], "slab": "The slab was cut from the bulk crystal, with 4 atomic layers. The lowest 2 are held at the bulk's places. Its cell has 8 atoms. ", "method": "Plane-wave PAW DFT, with a dipole correction, a 16×16 k-mesh shifted off Γ and 0.15 eV of Gaussian smearing, from which the energies are extrapolated to none. r²SCAN+rVV10 (cutoff 450 eV) chose the structures. PBEsol (420 eV), rev-vdW-DF2 (420 eV) and RPBE (420 eV) relaxed those again wherever they give a value, with no wider search. All are on r²SCAN+rVV10's lattice. In the DFT code each final energy had a search for lower electronic states with collinear spins, which doesn't try every magnetic order. There is no spin–orbit, zero-point or thermal term, and no vibrations were calculated. The free atom is in each method's lowest state, which needn't be the real atom's.", "search": "Each layer has one atom in the face's smallest cell. It was relaxed from several symmetric places on each of the lowest stacks so far. Each method then relaxed the best again from a shifted start with no symmetry, while the other places may be saddles. The face's smallest cell allows nothing with a longer period, such as a slightly denser or looser layer, a dislocation, a ripple, or an alloy or antiferromagnetic order within a layer, any of which could lie lower. The clean face is unreconstructed too, which favours wetting where the real one reconstructs.", "definitions": "A layer's energy is the best stack's with it less the best without it, for each atom, over the unstrained bulk metal. If the first is negative, a whole layer is lower than large islands on this bare surface, so the metal wets it in equilibrium. If it's positive, this pseudomorphic layer alone doesn't wet.", "known_errors": "This method missed our own mark against measurements. In r²SCAN+rVV10 the first layer's sign gave the observed growth in 29 of 35 pairs, and wrongly said 'wets' in 1 and 'does not wet' in 5, while guessing that metals alone are wetted gets 29. Most of the latter misses are cobalt's. Real growth needn't be in equilibrium, and no nitride or carbide was among those pairs. On twelve of their own faces, metals' layers, which should be zero, were within 0.04 eV of it (about 1% of their cohesive energies). The smallest cell can hold a layer that isn't stable. ", "layers'_energies_over_the_bulk_metal_eV": {"layer 1": {"r²SCAN+rVV10": -0.48, "PBEsol": -0.48, "rev-vdW-DF2": -0.5, "RPBE": -0.29}, "layer 2": {"r²SCAN+rVV10": 0.05, "PBEsol": 0.06, "rev-vdW-DF2": 0.06, "RPBE": 0.08}, "layer 3": {"r²SCAN+rVV10": 0.05, "PBEsol": 0.04, "rev-vdW-DF2": 0.04, "RPBE": 0.05}}, "agreement_on_the_sign": {"layer 1": "all 4 methods agree", "layer 2": "all 4 methods agree", "layer 3": "too close to tell, as a value is within 0.04 eV of zero"}, "first_layer's_change_of_the_surface_energy_J_per_m2": {"r²SCAN+rVV10": -0.83, "PBEsol": -0.83, "rev-vdW-DF2": -0.85, "RPBE": -0.5}, "first_layer's_binding_against_free_atoms_eV": {"r²SCAN+rVV10": 2.3, "PBEsol": 2.2, "rev-vdW-DF2": 1.87, "RPBE": 1.63}, "free_atom's_unpaired_electrons": {"r²SCAN+rVV10": 0.0, "PBEsol": 0.0, "rev-vdW-DF2": 0.0, "RPBE": 0.0}, "bulk_metal_cohesive_energy_eV": {"r²SCAN+rVV10": 1.82, "PBEsol": 1.72, "rev-vdW-DF2": 1.37, "RPBE": 1.33}, "in_r²SCAN+rVV10": {"surface_cell_ang": [[2.542, -1.695], [1.695, 2.542]], "bulk_metal": "hcp, with a = 3.177 Å and c = 5.141 Å", "principal_strains_of_the_layers_percent": {"against fcc (100) at the same volume per atom": [-3.5, -3.5]}, "clean_slab": {"work_function_eV": 4.52}, "with 1 layer": {"neighbours_beneath_from_the_first_layer_up": ["1 C at 2.20 Å, and straight above C at a depth of 2.20 Å"], "top_layer's_other_places_over_this_one_eV": {"2 C at 2.66 Å and 2 Ti at 2.85 Å": 0.53, "1 Ti at 3.13 Å, and straight above Ti at a depth of 3.13 Å": 1.12}, "Hirshfeld_moments_from_the_first_layer_up_muB": [0.0], "work_function_eV": 3.75, "atoms_ang": ["Ti 0.000 0.000 2.000", "C 2.118 0.424 2.000", "C 0.000 0.000 4.160", "Ti 2.118 0.424 4.160", "Ti 0.000 0.000 6.294", "C 2.118 0.424 6.330", "Ti 2.118 0.424 8.399", "C 0.000 0.000 8.505", "Mg 0.000 0.000 10.708"]}, "with 2 layers": {"neighbours_beneath_from_the_first_layer_up": ["1 C at 2.19 Å, and straight above C at a depth of 2.19 Å", "4 Mg at 3.14 Å, and straight above Ti at a depth of 4.59 Å"], "Hirshfeld_moments_from_the_first_layer_up_muB": [0.0, 0.0], "work_function_eV": 3.67, "atoms_ang": ["Ti 0.000 0.000 2.000", "C 2.118 0.424 2.000", "C 0.000 0.000 4.160", "Ti 2.118 0.424 4.160", "Ti 0.000 0.000 6.291", "C 2.118 0.424 6.331", "Ti 2.118 0.424 8.393", "C 0.000 0.000 8.509", "Mg 0.000 0.000 10.699", "Mg 2.118 0.424 12.980"]}, "with 3 layers": {"neighbours_beneath_from_the_first_layer_up": ["1 C at 2.19 Å, and straight above C at a depth of 2.19 Å", "4 Mg at 3.15 Å, and straight above Ti at a depth of 4.60 Å", "4 Mg at 3.19 Å, and straight above Mg at a depth of 4.64 Å"], "Hirshfeld_moments_from_the_first_layer_up_muB": [0.0, 0.0, 0.0], "work_function_eV": 3.83, "atoms_ang": ["Ti 0.000 0.000 2.000", "C 2.118 0.424 2.000", "C 0.000 0.000 4.160", "Ti 2.118 0.424 4.160", "Ti 0.000 0.000 6.290", "C 2.118 0.424 6.332", "Ti 2.118 0.424 8.393", "C 0.000 0.000 8.512", "Mg 0.000 0.000 10.705", "Mg 2.118 0.424 12.991", "Mg 4.237 0.847 15.341"]}}, "run_times": ["r²SCAN+rVV10 relaxation of a clean slab (8 atoms): 42 s on 16 vCPUs (AMD EPYC).", "r²SCAN+rVV10 relaxation of whole layers, with the search for lower states, in the DFT code, 9 runs (9 to 11 atoms): 78 to 298 s each on 8 vCPUs (AMD EPYC).", "r²SCAN+rVV10 relaxation of whole layers from a shifted start, with no symmetry, in the DFT code, 7 runs (9 to 11 atoms): 44 to 71 s each on 8 vCPUs (AMD EPYC).", "PBEsol relaxation of a clean slab (8 atoms): 7 s on 16 vCPUs (AMD EPYC).", "PBEsol relaxation of whole layers, with the search for lower states, in the DFT code, 3 runs (9 to 11 atoms): 36 to 39 s each on 8 vCPUs (AMD EPYC).", "PBEsol relaxation of whole layers from a shifted start, with no symmetry, in the DFT code, 3 runs (9 to 11 atoms): 32 to 41 s each on 8 vCPUs (AMD EPYC).", "rev-vdW-DF2 relaxation of a clean slab (8 atoms): 9 s on 16 vCPUs (AMD EPYC).", "rev-vdW-DF2 relaxation of whole layers, with the search for lower states, in the DFT code, 3 runs (9 to 11 atoms): 55 to 58 s each on 8 vCPUs (AMD EPYC).", "rev-vdW-DF2 relaxation of whole layers from a shifted start, with no symmetry, in the DFT code, 3 runs (9 to 11 atoms): 33 to 49 s each on 8 vCPUs (AMD EPYC).", "RPBE relaxation of a clean slab (8 atoms): 9 s on 16 vCPUs (AMD EPYC).", "RPBE relaxation of whole layers, with the search for lower states, in the DFT code, 3 runs (9 to 11 atoms): 39 to 65 s each on 8 vCPUs (AMD EPYC, Intel Xeon).", "RPBE relaxation of whole layers from a shifted start, with no symmetry, in the DFT code, 3 runs (9 to 11 atoms): 34 to 40 s each on 8 vCPUs (AMD EPYC).", "r²SCAN+rVV10 single point of a clean slab, with the search for lower states, in the DFT code (8 atoms): 41 s on 16 vCPUs (AMD EPYC).", "r²SCAN+rVV10 states of a free atom in the DFT code (1 atoms): 36 s on 8 vCPUs (AMD EPYC).", "r²SCAN+rVV10 relaxation of a bulk metal in the DFT code (2 atoms): 15 s on 8 vCPUs (AMD EPYC).", "PBEsol single point of a clean slab, with the search for lower states, in the DFT code (8 atoms): 27 s on 16 vCPUs (AMD EPYC).", "PBEsol states of a free atom in the DFT code (1 atoms): 6 s on 8 vCPUs (AMD EPYC).", "PBEsol relaxation of a bulk metal in the DFT code (2 atoms): 7 s on 8 vCPUs (AMD EPYC).", "rev-vdW-DF2 single point of a clean slab, with the search for lower states, in the DFT code (8 atoms): 26 s on 16 vCPUs (AMD EPYC).", "rev-vdW-DF2 states of a free atom in the DFT code (1 atoms): 15 s on 8 vCPUs (AMD EPYC).", "rev-vdW-DF2 relaxation of a bulk metal in the DFT code (2 atoms): 13 s on 8 vCPUs (AMD EPYC).", "RPBE single point of a clean slab, with the search for lower states, in the DFT code (8 atoms): 24 s on 16 vCPUs (AMD EPYC).", "RPBE states of a free atom in the DFT code (1 atoms): 7 s on 8 vCPUs (AMD EPYC).", "RPBE relaxation of a bulk metal in the DFT code (2 atoms): 7 s on 8 vCPUs (AMD EPYC)."]}